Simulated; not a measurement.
{"material": "Fd-3m LuIr₂(100) on 4H SiC(11-20)", "family": "metals on semiconductors and insulators", "design": {"substrate": "SiC 4H", "film": "LuIr2", "fit": 1}, "method": "One abrupt interface between two stoichiometric slabs in vacuum, at 0 K, with the film strained to the substrate. Indices are on the axes of each space group's standard setting. Each crystal was relaxed beforehand in r²SCAN+rVV10 in VASP. The learned potential PET-MAD ranked its faces and endings, and with D3 chose the arrangement, and but for magnetic metals and some other magnets set the film's thinning and inner displacements and each slab's far face, which DFT holds as they are. r²SCAN+rVV10 in our DFT code (PAW, 480 eV, dipole correction) relaxed up to 6 Å on each side of the interface, and the same atoms of each slab alone, for up to three pairs of endings. The values are those of the pair with the highest work of separation less the cost of its two cuts, which is the potential's less what the bare slabs gain in DFT. Band edges are those of the unstrained bulk crystals in HSE06, plus any spin–orbit shift from r²SCAN in VASP, lined up by the atoms' potentials in each slab's middle, and followed to the interface along any field there.", "check_against_measurements": {"summary": "The barriers were compared with published measurements on 249 pairs, whatever face was measured and with a pair's two barriers related by its measured gap, and were 0.45 eV off for electrons and 0.53 for holes (root mean square), with the largest misses on wide gaps. Their differences between two substrates under one metal beat predicting none, though for electrons only narrowly without the gaps of over 5 eV, but those between two metals on one substrate didn't: they were 0.44 eV off against 0.38, though 70% of those measured at 0.2 eV or more had the right sign. The works were compared with those of 62 pairs, mostly from liquid drops on ceramics or glass and then raised by 28% (the median by which the solid metals' calculated surface energies exceed their liquids' measured surface tensions), and were 0.76 J/m² too high on average, most of all on nitrides, SiC and diamond, and their differences were worse than predicting none (1.04 against 0.54 J/m²). The dipole is unchecked. Where two metals' barriers were calculated to differ by 0.65 eV or more, the measured difference was typically a third of that, so a ranking of metals is the calculation's, and may not hold in real contacts. The 25 electron barriers that were calculated at 0.6 eV or less, with 1.5 eV or more for holes, were 0.5 eV too low on average. About a fifth of the library was added after this comparison: most of its magnets, ordered alloys and semimetals, every crystal of over 24 atoms, and those with Pr, Nd or a noble gas. Eleven electron barriers with those metals, seven of them Cr's, were then 0.77 eV off, or 0.43 without Cr on BN, which was 2.2 eV too low. Three more were stopped unfinished.", "properties": {"electron barrier": {"bar": "missed, with an error in a change of substrate of 0.63 eV, against a bar of 0.40 and 1.31 for predicting no change", "least_change_taken_as_resolved": "0.65 eV"}, "hole barrier": {"bar": "missed, with an error in a change of substrate of 0.80 eV, against a bar of 0.40 and 1.71 for predicting no change", "least_change_taken_as_resolved": "0.8 eV"}}, "failed": {"a barrier's change between two metals on one substrate": "an error of 0.44 eV, against a bar of 0.40 and 0.38 for predicting no change", "work of separation": "an error in a change of 1.04 J/m², against a bar of 0.45 and 0.54 for predicting no change"}}, "known_limit": "Against measurements of liquid metals on crystals with a gap, this method's works of separation did worse than predicting no change. They are those of ideal, clean faces, and can be many times the measured ones, above all on diamond, SiC and nitrides. Where our DFT code holds a lanthanide's 4f shell in the core, it uses pslibrary's PAW files with an added f projector. That projector was set by agreement with VASP, so a repeat in VASP isn't wholly independent.", "warnings": ["The 4f electrons of Lu are held in the core, as for a trivalent atom, by pslibrary's PAW files with an added f projector that was set by agreement with VASP.", "Nothing tests how far the two crystals would react in time, or whether this interface could be grown. Other faces, endings or oxygen contents can give very different values."], "substrate": {"formula": "SiC", "space_group": "P6_3mc (4H)", "lattice_lengths_A": [3.074, 3.074, 10.063], "face": "(11-20)", "cells_in_the_ending": 1, "outer_planes_before_relaxing": "Si₄C₄, Si₄C₄ at 1.5 Å", "on_the_relaxed_bare_face": "each element's outermost atom lies at a depth of 0.0 Å for C and 0.2 Å for Si", "hse06_gap_eV": 3.14, "r2scan_rvv10_gap_without_spin_orbit_coupling_eV": 2.57, "spin_orbit_coupling_included": false, "bare_ionisation_energy_eV": 6.57, "bare_electron_affinity_eV": 3.43}, "film": {"formula": "LuIr2", "space_group": "Fd-3m", "lattice_lengths_A": [7.431, 7.431, 7.431], "face": "(100)", "cells_in_the_ending": 1, "outer_planes_before_relaxing": "Lu, Ir₂ at 0.9 Å, Lu at 1.9 Å, Ir₂ at 2.8 Å", "on_the_relaxed_bare_face": "each element's outermost atom lies at a depth of 0.0 Å for Lu and 0.8 Å for Ir", "note": "The lattice lengths are the unstrained crystal's, and the bare levels the strained film's.", "bare_work_function_eV": 3.49}, "fit": "2 cells of LuIr₂(100) on 1 of SiC(11-20), with [011] along [1-100], in 53.6 Å² and 138 atoms; the film is strained by +1.3% and −4.2% in the plane and +2.1% along its normal", "values": {"electron_barrier_eV": 1.51, "hole_barrier_eV": 1.64, "work_of_separation_J_per_m2": 3.38, "shortest_distance_across_A": 2.15, "interface_dipole_eV": -1.45}, "standard_errors": {"work_of_separation_J_per_m2": 0.07, "electron_barrier_eV": 0.23, "hole_barrier_eV": 0.23, "interface_dipole_eV": 0.46, "shortest_distance_across_A": 0.03}, "definitions": {"electron_barrier_eV": "The substrate's conduction edge less the Fermi level.", "hole_barrier_eV": "The Fermi level less the substrate's valence edge.", "work_of_separation_J_per_m2": "The energy to part the interface into two relaxed slabs, with the film still strained.", "shortest_distance_across_A": "The shortest distance between an atom of the substrate and one of the film.", "interface_dipole_eV": "How far joining raises the film's levels against the substrate's, from where a common vacuum level puts them.", "standard_errors": "Rough allowances for tied endings, a field in a slab, charge in r²SCAN's bands or a semimetal's gap on the k-mesh. They aren't statistical, and leave out the method's own error."}, "search": ["the learned potential PET-MAD, with D3's dispersion, relaxed 30 placings of 3 pairs of endings, and has a work of separation of 3.53 J/m² for this one", "SiC ends, before relaxing and in one cell of its face, in Si₄C₄, Si₄C₄ at 1.5 Å", "LuIr₂ ends, before relaxing and in one cell of its face, in Lu, Ir₂ at 0.9 Å, Lu at 1.9 Å, Ir₂ at 2.8 Å"], "other_endings": ["in the same DFT with LuIr₂ ending in Ir₂, Lu at 0.9 Å, Ir₂ at 1.9 Å, Lu at 2.8 Å, which ranks 0.12 J/m² behind: electron barrier 1.96 eV, hole barrier 1.18 eV, dipole −0.53 eV and work of separation 3.24 J/m², with a bare work function of 4.86 eV for LuIr₂ and Ir–C nearest across (its joined cell's furthest atom, of Ir, moved 0.42 Å)", "in the same DFT with LuIr₂ ending in Ir, Lu at 0.9 Å, Ir₂ at 1.9 Å, Lu at 2.8 Å (the cut goes through a plane of Ir₂, and leaves it partly filled, with Ir), which ranks 0.58 J/m² behind: electron barrier 1.94 eV, hole barrier 1.20 eV, dipole −1.29 eV and work of separation 3.01 J/m², with a bare work function of 4.08 eV for LuIr₂ and Ir–C nearest across (its joined cell's furthest atom, of Ir, moved 0.64 Å)", "another pair of endings ties with the first, in this ranking or in the potential's alone, so its values could have come first"], "bonding": "shortest distance across 2.15 Å (Ir–C, the film's atom first); contacts within 1.17 times their covalent radii and 0.7 Å of both atoms' shortest: Ir–C 3.7 per nm² at 2.15–2.26 Å, Lu–C 5.6 per nm² at 2.26–2.48 Å, Ir–Si 5.6 per nm² at 2.38–2.41 Å, Lu–Si 7.5 per nm² at 2.72–3.15 Å", "structure": {"cell_A": [[5.324, 0.0, 0.0], [0.0, 10.063, 0.0], [0.0, 0.0, 44.8]], "symbols": "Si Si Si Si C C C C Si Si Si Si C C C C Si Si Si Si C C C C Si Si Si Si C C C C Si Si Si Si C C C C Si Si Si Si C C C C Si Si Si Si C C C C Si Si Si Si C C C C Si Si Si Si C C C C Si Si Si Si C C C C Si Si Si Si C C C C Si Si Si Si C C C C Ir Ir Lu Ir Ir Lu Ir Ir Lu Ir Ir Lu Ir Ir Lu Ir Ir Lu Ir Ir Lu Ir Ir Lu Ir Ir Lu Ir Ir Lu Ir Ir Lu Ir Ir Lu Ir Ir Lu Ir Ir Lu", "substrate_atoms": 96, "positions_from_the_learned_potential_A": [[2.85, 0.12, 7.43], [2.47, 5.15, 7.43], [1.08, 2.62, 7.45], [4.24, 7.65, 7.46], [2.64, 1.85, 7.18], [2.68, 6.88, 7.19], [0.9, 4.35, 7.27], [4.42, 9.38, 7.27], [0.02, 10.05, 8.7], [5.3, 5.02, 8.7], [3.54, 2.51, 8.68], [1.78, 7.54, 8.68], [5.3, 1.87, 8.72], [0.02, 6.9, 8.72], [3.55, 4.39, 8.72], [1.77, 9.42, 8.72], [2.67, 10.06, 10.29], [2.65, 5.03, 10.29], [0.88, 2.52, 10.29], [4.44, 7.55, 10.29], [2.66, 1.89, 10.26], [2.66, 6.92, 10.26], [0.87, 4.41, 10.27], [4.45, 9.44, 10.28], [0.0, 10.06, 11.81], [5.32, 5.03, 11.81], [3.55, 2.51, 11.8], [1.78, 7.54, 11.81], [5.32, 1.88, 11.81], [0.0, 6.91, 11.81], [3.55, 4.41, 11.81], [1.78, 9.44, 11.81], [2.66, 10.06, 13.35], [2.66, 5.03, 13.35], [0.89, 2.52, 13.35], [4.44, 7.55, 13.35], [2.66, 1.88, 13.35], [2.66, 6.92, 13.35], [0.89, 4.41, 13.35], [4.44, 9.44, 13.35], [0.0, 10.06, 14.88], [0.0, 5.03, 14.88], [3.55, 2.52, 14.88], [1.77, 7.55, 14.88], [0.0, 1.88, 14.88], [0.0, 6.92, 14.88], [3.55, 4.41, 14.88], [1.77, 9.44, 14.88], [2.66, 10.06, 16.42], [2.66, 5.03, 16.42], [0.89, 2.52, 16.42], [4.44, 7.55, 16.42], [2.66, 1.88, 16.42], [2.66, 6.92, 16.42], [0.89, 4.41, 16.42], [4.44, 9.44, 16.42], [0.0, 10.06, 17.96], [0.0, 5.03, 17.96], [3.55, 2.52, 17.96], [1.77, 7.55, 17.96], [0.0, 1.88, 17.96], [0.0, 6.92, 17.96], [3.55, 4.41, 17.96], [1.77, 9.44, 17.96], [2.66, 10.06, 19.47], [2.66, 5.03, 19.49], [0.89, 2.51, 19.5], [4.43, 7.54, 19.5], [2.67, 1.89, 19.49], [2.66, 6.91, 19.51], [0.89, 4.41, 19.5], [4.43, 9.44, 19.48], [5.32, 10.05, 21.02], [0.0, 5.03, 21.03], [3.57, 2.52, 21.03], [1.75, 7.55, 21.04], [0.01, 1.88, 21.04], [5.3, 6.91, 21.06], [3.56, 4.41, 21.02], [1.76, 9.43, 20.97], [2.65, 0.01, 22.48], [2.67, 5.02, 22.56], [0.92, 2.5, 22.58], [4.39, 7.56, 22.6], [2.68, 1.88, 22.57], [2.63, 6.9, 22.62], [0.93, 4.37, 22.55], [4.39, 9.42, 22.53], [5.31, 10.06, 24.06], [0.06, 4.96, 24.08], [3.65, 2.6, 24.06], [1.57, 7.69, 23.99], [0.01, 1.86, 24.06], [5.25, 6.85, 24.07], [3.58, 4.41, 24.04], [1.7, 9.45, 23.87], [2.87, 2.06, 37.61], [2.87, 9.55, 37.62], [0.21, 3.3, 36.91], [1.55, 0.78, 35.77], [4.2, 0.78, 35.77], [2.87, 3.29, 34.93], [0.21, 9.56, 33.94], [0.21, 2.05, 33.94], [2.87, 0.78, 32.97], [4.21, 3.3, 32.03], [1.54, 3.29, 32.03], [0.21, 0.78, 31.1], [2.7, 2.06, 30.07], [2.88, 9.61, 30.17], [0.21, 3.28, 29.18], [1.41, 0.73, 28.19], [4.15, 0.87, 28.26], [2.89, 3.31, 27.2], [5.09, 9.37, 26.34], [0.12, 1.99, 26.21], [2.58, 0.53, 25.63], [2.87, 7.1, 37.61], [2.87, 4.52, 37.62], [0.21, 8.33, 36.91], [1.55, 5.81, 35.77], [4.2, 5.81, 35.77], [2.87, 8.32, 34.93], [0.21, 4.53, 33.94], [0.21, 7.08, 33.94], [2.87, 5.81, 32.97], [4.21, 8.33, 32.03], [1.54, 8.33, 32.03], [0.21, 5.81, 31.1], [2.87, 7.04, 30.19], [3.04, 4.53, 30.06], [0.22, 8.3, 29.27], [1.62, 5.8, 28.25], [4.34, 5.87, 28.21], [2.87, 8.32, 27.67], [0.33, 4.44, 26.4], [0.71, 7.06, 26.15], [3.36, 6.13, 25.53]], "relaxed_positions_A": [[2.85, 0.12, 7.43], [2.47, 5.15, 7.43], [1.08, 2.62, 7.45], [4.24, 7.65, 7.46], [2.64, 1.85, 7.18], [2.68, 6.88, 7.19], [0.9, 4.35, 7.27], [4.42, 9.38, 7.27], [0.02, 10.05, 8.7], [5.3, 5.02, 8.7], [3.54, 2.51, 8.68], [1.78, 7.54, 8.68], [5.3, 1.87, 8.72], [0.02, 6.9, 8.72], [3.55, 4.39, 8.72], [1.77, 9.42, 8.72], [2.67, 10.06, 10.29], [2.65, 5.03, 10.29], [0.88, 2.52, 10.29], [4.44, 7.55, 10.29], [2.66, 1.89, 10.26], [2.66, 6.92, 10.26], [0.87, 4.41, 10.27], [4.45, 9.44, 10.28], [0.0, 10.06, 11.81], [5.32, 5.03, 11.81], [3.55, 2.51, 11.8], [1.78, 7.54, 11.81], [5.32, 1.88, 11.81], [0.0, 6.91, 11.81], [3.55, 4.41, 11.81], [1.78, 9.44, 11.81], [2.66, 10.06, 13.35], [2.66, 5.03, 13.35], [0.89, 2.52, 13.35], [4.44, 7.55, 13.35], [2.66, 1.88, 13.35], [2.66, 6.92, 13.35], [0.89, 4.41, 13.35], [4.44, 9.44, 13.35], [0.0, 10.06, 14.88], [0.0, 5.03, 14.88], [3.55, 2.52, 14.88], [1.77, 7.55, 14.88], [0.0, 1.88, 14.88], [0.0, 6.92, 14.88], [3.55, 4.41, 14.88], [1.77, 9.44, 14.88], [2.66, 10.06, 16.42], [2.66, 5.03, 16.42], [0.89, 2.52, 16.42], [4.44, 7.55, 16.42], [2.66, 1.88, 16.42], [2.66, 6.92, 16.42], [0.89, 4.41, 16.42], [4.44, 9.44, 16.42], [0.0, 10.06, 17.96], [0.0, 5.03, 17.96], [3.55, 2.52, 17.96], [1.77, 7.55, 17.96], [0.0, 1.88, 17.96], [0.0, 6.92, 17.96], [3.55, 4.41, 17.96], [1.77, 9.44, 17.96], [2.67, 10.06, 19.47], [2.67, 5.03, 19.49], [0.89, 2.51, 19.5], [4.43, 7.54, 19.51], [2.67, 1.88, 19.5], [2.66, 6.91, 19.5], [0.89, 4.41, 19.5], [4.44, 9.43, 19.49], [5.33, 10.06, 21.02], [0.01, 5.03, 21.04], [3.56, 2.52, 21.04], [1.76, 7.55, 21.04], [0.01, 1.88, 21.05], [5.31, 6.91, 21.06], [3.56, 4.41, 21.02], [1.77, 9.44, 20.98], [2.67, 0.02, 22.49], [2.69, 5.01, 22.57], [0.91, 2.49, 22.6], [4.4, 7.55, 22.61], [2.67, 1.89, 22.57], [2.64, 6.9, 22.62], [0.93, 4.37, 22.55], [4.41, 9.43, 22.56], [5.36, 10.08, 24.06], [0.07, 4.95, 24.08], [3.59, 2.6, 24.13], [1.6, 7.67, 24.0], [-0.02, 1.86, 24.1], [5.27, 6.84, 24.1], [3.6, 4.41, 24.05], [1.74, 9.44, 23.91], [3.03, 2.0, 37.61], [3.03, 9.48, 37.62], [0.37, 3.23, 36.92], [1.71, 0.71, 35.78], [4.36, 0.72, 35.77], [3.03, 3.23, 34.94], [0.37, 9.5, 33.95], [0.37, 1.98, 33.94], [3.03, 0.71, 32.97], [4.36, 3.23, 32.04], [1.7, 3.23, 32.04], [0.37, 0.71, 31.11], [2.84, 2.01, 30.04], [3.09, 9.55, 30.16], [0.35, 3.22, 29.21], [1.59, 0.64, 28.19], [4.32, 0.82, 28.24], [3.03, 3.21, 27.17], [5.28, 9.35, 26.33], [0.35, 1.98, 26.22], [2.77, 0.47, 25.64], [3.03, 7.03, 37.61], [3.03, 4.45, 37.62], [0.37, 8.26, 36.92], [1.71, 5.75, 35.78], [4.36, 5.75, 35.77], [3.03, 8.26, 34.94], [0.37, 4.47, 33.95], [0.37, 7.01, 33.94], [3.03, 5.74, 32.97], [4.36, 8.26, 32.04], [1.7, 8.26, 32.04], [0.37, 5.75, 31.11], [3.0, 6.98, 30.18], [3.16, 4.47, 30.07], [0.39, 8.24, 29.3], [1.79, 5.72, 28.22], [4.5, 5.79, 28.24], [3.04, 8.27, 27.67], [0.46, 4.41, 26.37], [0.79, 7.03, 26.18], [3.43, 6.08, 25.57]], "largest_force_eV_per_A": 0.049}, "run_times": ["structure search with the learned potential PET-MAD and D3 (138 atoms): 642 s on 16 vCPUs (AMD EPYC).", "r²SCAN+rVV10 potentials and edges of a bulk crystal in our DFT code (8 atoms): 9 s on 16 vCPUs (AMD EPYC).", "HSE06 band edges of a bulk crystal in our DFT code (8 atoms): 6 s on 16 vCPUs (AMD EPYC).", "r²SCAN+rVV10 relaxation of a slab in our DFT code, 6 runs (42 to 138 atoms): 137 to 2,820 s each on 16 vCPUs (AMD EPYC, Intel Xeon).", "r²SCAN+rVV10 single point of a slab in our DFT code, 6 runs (42 to 138 atoms): 117 to 1,728 s each on 16 vCPUs (AMD EPYC, Intel Xeon).", "r²SCAN+rVV10 relaxation of a slab in our DFT code (96 atoms): 71 s on 16 vCPUs (Intel Xeon).", "r²SCAN+rVV10 single point of a slab in our DFT code (96 atoms): 77 s on 16 vCPUs (Intel Xeon)."]}